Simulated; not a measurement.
{"series": "Adsorption of Ti(OiPr)4 on metals with adsorbed O", "what_changes": "the metal, with its usual cover of O", "about": "These values are gathered from the members' own records, and the series may have further members that aren't given here. A pair of members is compared in the methods that have both. The methods disagree on it if two put it in opposite orders, each by more than any stated margin, and it's otherwise too close to tell if one is within that margin. Signs are counted likewise. A percentage is null where the mean size is within the margin. Agreement between methods doesn't show that they're right.", "quantities": [{"quantity": "adsorption energy, in eV", "methods_and_checks": ["Plane-wave PAW DFT, with one adsorbate in a periodic slab's cell. A learned potential proposed the poses, r²SCAN+rVV10 relaxed the best, and the other functionals took its lowest structure, which they relaxed again on metals and left as it was elsewhere, so another form may be lower in them. Each value is for the lowest structure found in which the adsorbate stays whole, counted from the clean slab and the free adsorbate, and is negative for binding. A member that reacted in every start, or in effect in its lowest structure, is missing. Reactions weren't searched for and no barrier was calculated, so a member with no remark on a lower product may be only metastable too. Members can also differ in their cell, as each one's coverage shows, and unlike surfaces in their slab's thickness and in how fully they're ended."], "members": [{"member": "Mo(110), with half a layer of O in threefold hollows (2×1)", "note": "0.6 per nm²; Ti bonded to the surface's O at 2.08 Å; the search also met a lower product of a reaction, at -3.82 eV in r²SCAN+rVV10; its class is unchecked against measurements", "r²SCAN+rVV10": -2.62, "rev-vdW-DF2": -2.14, "vdW-DF2": -1.65}, {"member": "Ru(0001), with a quarter layer of O in hcp hollows (2×2)", "note": "0.6 per nm²; Ti bonded to the surface's O at 2.02 Å; its class is unchecked against measurements", "r²SCAN+rVV10": -2.71, "rev-vdW-DF2": -2.08, "vdW-DF2": -1.36}, {"member": "W(110), with half a layer of O in threefold hollows (2×1)", "note": "0.6 per nm²; Ti bonded to the surface's O at 2.10 Å; its class is unchecked against measurements", "r²SCAN+rVV10": -2.49, "rev-vdW-DF2": -2.02, "vdW-DF2": -1.47}], "agreement": {"margin": 0.05, "all methods": {"on_each_member's_sign": {"agree": 3, "disagree": 0}, "on_each_pair's_order": {"agree": 1, "disagree": 2}}, "rev-vdW-DF2 against r²SCAN+rVV10": {"on_each_member's_sign": {"agree": 3, "disagree": 0}, "on_each_pair's_order": {"agree": 2, "disagree": 1}, "mean_difference": 0.527, "mean_absolute_difference_as_percent_of_the_mean_size": 20.2, "mean_absolute_difference_in_changes_between_members_as_percent_of_their_mean_size": 72.7}, "vdW-DF2 against r²SCAN+rVV10": {"on_each_member's_sign": {"agree": 3, "disagree": 0}, "on_each_pair's_order": {"agree": 1, "disagree": 2}, "mean_difference": 1.11, "mean_absolute_difference_as_percent_of_the_mean_size": 42.7, "mean_absolute_difference_in_changes_between_members_as_percent_of_their_mean_size": 172.7}}}]}